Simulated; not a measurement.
{"series": "added HX (0.7 per nm², or 1/16 for each (1×1) cell of the unreconstructed face), on bare MgO(100)", "what_changes": "the halogen X", "about": "These values are gathered from the members' own records, and the series may have further members that aren't given here. A pair of members is compared in the methods that have both. The methods disagree on it if two put it in opposite orders, each by more than any stated margin, and it's otherwise too close to tell if one is within that margin. Signs are counted likewise. A percentage is null where the mean size is within the margin. Agreement between methods doesn't show that they're right.", "quantities": [{"quantity": "the mean energy of HX(g) → HX(surface, split or whole), in eV", "methods_and_checks": ["r²SCAN+rVV10, on the lowest structures that a search on learned potentials and DFT's relaxations found. A mean or a change counts from the starting surface. RPBE, rev-vdW-DF2 and HSE06 are single points on the r²SCAN+rVV10 structures and lattice, and of those only rev-vdW-DF2 has dispersion. The cell keeps the untreated lattice, so a modified layer can be strained. Energies have no zero-point, thermal or spin–orbit terms, and none is a barrier. These values haven't been checked against measurements."], "members": [{"member": "F", "note": "The added atoms lie on the surface, and break none of its back bonds. Still whole: 0 of the 1 HF.", "r²SCAN+rVV10": -1.14, "RPBE": -0.66, "rev-vdW-DF2": -0.97, "HSE06": -0.96}, {"member": "Cl", "note": "The added atoms lie on the surface, and break none of its back bonds. Still whole: 0 of the 1 HCl.", "r²SCAN+rVV10": -1.36, "RPBE": -0.81, "rev-vdW-DF2": -1.15, "HSE06": -1.18}, {"member": "Br", "note": "The added atoms lie on the surface, and break none of its back bonds. Still whole: 0 of the 1 HBr.", "r²SCAN+rVV10": -1.5, "RPBE": -0.92, "rev-vdW-DF2": -1.26, "HSE06": -1.32}], "agreement": {"margin": 0.03, "all methods": {"on_each_member's_sign": {"agree": 3, "disagree": 0}, "on_each_pair's_order": {"agree": 3, "disagree": 0}}, "RPBE against r²SCAN+rVV10": {"on_each_member's_sign": {"agree": 3, "disagree": 0}, "on_each_pair's_order": {"agree": 3, "disagree": 0}, "mean_difference": 0.537, "mean_absolute_difference_as_percent_of_the_mean_size": 40.2, "mean_absolute_difference_in_changes_between_members_as_percent_of_their_mean_size": 27.8}, "rev-vdW-DF2 against r²SCAN+rVV10": {"on_each_member's_sign": {"agree": 3, "disagree": 0}, "on_each_pair's_order": {"agree": 3, "disagree": 0}, "mean_difference": 0.207, "mean_absolute_difference_as_percent_of_the_mean_size": 15.5, "mean_absolute_difference_in_changes_between_members_as_percent_of_their_mean_size": 19.4}, "HSE06 against r²SCAN+rVV10": {"on_each_member's_sign": {"agree": 3, "disagree": 0}, "on_each_pair's_order": {"agree": 3, "disagree": 0}, "mean_difference": 0.18, "mean_absolute_difference_as_percent_of_the_mean_size": 13.5, "mean_absolute_difference_in_changes_between_members_as_percent_of_their_mean_size": 0.0}}}, {"quantity": "the rise of the vacuum level over the slab's inside, in eV", "methods_and_checks": ["r²SCAN+rVV10, on the lowest structures that a search on learned potentials and DFT's relaxations found. A mean or a change counts from the starting surface. RPBE, rev-vdW-DF2 and HSE06 are single points on the r²SCAN+rVV10 structures and lattice, and of those only rev-vdW-DF2 has dispersion. The cell keeps the untreated lattice, so a modified layer can be strained. Energies have no zero-point, thermal or spin–orbit terms, and none is a barrier. These values haven't been checked against measurements."], "members": [{"member": "F", "r²SCAN+rVV10": 0.52, "RPBE": 0.52, "rev-vdW-DF2": 0.5, "HSE06": 0.55}, {"member": "Cl", "r²SCAN+rVV10": 0.88, "RPBE": 0.88, "rev-vdW-DF2": 0.85, "HSE06": 0.92}, {"member": "Br", "r²SCAN+rVV10": 0.99, "RPBE": 0.98, "rev-vdW-DF2": 0.95, "HSE06": 1.03}], "agreement": {"margin": 0.03, "all methods": {"on_each_member's_sign": {"agree": 3, "disagree": 0}, "on_each_pair's_order": {"agree": 3, "disagree": 0}}, "RPBE against r²SCAN+rVV10": {"on_each_member's_sign": {"agree": 3, "disagree": 0}, "on_each_pair's_order": {"agree": 3, "disagree": 0}, "mean_difference": -0.00333, "mean_absolute_difference_as_percent_of_the_mean_size": 0.4, "mean_absolute_difference_in_changes_between_members_as_percent_of_their_mean_size": 2.1}, "rev-vdW-DF2 against r²SCAN+rVV10": {"on_each_member's_sign": {"agree": 3, "disagree": 0}, "on_each_pair's_order": {"agree": 3, "disagree": 0}, "mean_difference": -0.03, "mean_absolute_difference_as_percent_of_the_mean_size": 3.8, "mean_absolute_difference_in_changes_between_members_as_percent_of_their_mean_size": 4.3}, "HSE06 against r²SCAN+rVV10": {"on_each_member's_sign": {"agree": 3, "disagree": 0}, "on_each_pair's_order": {"agree": 3, "disagree": 0}, "mean_difference": 0.0367, "mean_absolute_difference_as_percent_of_the_mean_size": 4.6, "mean_absolute_difference_in_changes_between_members_as_percent_of_their_mean_size": 2.1}}}]}